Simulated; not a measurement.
{"formula": "Cu5Ga2S7", "space_group": "C2", "property": "orbital make-up of the electronic states", "method": {"name": "r²SCAN, with Löwdin's projections of the states", "program": "our DFT code", "known_error": "In our tests on 61 crystals, our DFT code and VASP agreed within 0.05 eV on a centre and 1 point on a share nine times in ten, but another choice of orbitals often changes a share by 10 to 60% of itself, and typically moves a centre by 0.1 eV, or by 0.3 for an early metal's d and 0.7 for a metal's p."}, "notes": ["Our DFT code projects the states on free atoms' orbitals, made orthogonal by Löwdin's method, and our own script averages over energy, so counts and shares are approximate.", "A shell's centre is the mean energy of the middle 80% of its filled states, over all its element's atoms, and its marks are the means around their 10% and 90% points. Its count includes its share of the bonds, so a formally empty shell has one too.", "Energies are from the Fermi level, and states are counted down to −12 eV, or −17 for Ga 4s, Ga 4p and S 3p. A shell may have gaps between its marks, so its centre is a mean and needn't be a level. Weight in a distant band can pull a mark far out, and the centre too.", "Densities of states are of both spins, and are converged to about 5%, except beside narrow peaks and in dips. Those at the Fermi level are averaged over about 0.1 eV, so beside a steep edge they take in its tail.", "The rest of the states lies in shells that aren't named, such as most elements' outer s, or in no orbital, as between the atoms. Most metals' empty p shells aren't projected on, so their neighbours' counts and shares take in part of that weight."], "values": {"filled_shells": {"Cu 3d": {"electrons_per_atom": 9.6, "centre_eV": -2.31, "lower_mark_eV": -4.1, "upper_mark_eV": -0.8}, "Ga 4s": {"electrons_per_atom": 1.0, "centre_eV": -8.23, "lower_mark_eV": -14.2, "upper_mark_eV": -3.8}, "Ga 4p": {"electrons_per_atom": 1.7, "centre_eV": null, "lower_mark_eV": null, "upper_mark_eV": -1.7}, "S 3p": {"electrons_per_atom": 4.8, "centre_eV": -3.69, "lower_mark_eV": -5.9, "upper_mark_eV": -0.7}}, "states_at_the_fermi_level_per_eV_per_atom": 0.59, "mean_states_per_eV_per_atom_in_ranges_from_the_fermi_level": {"−1.5 to 0 eV": 0.92, "−0.3 to 0 eV": 0.69, "0 to 0.3 eV": 0.46, "0 to 1.5 eV": 0.14}, "shares_at_the_fermi_level_percent": {"S 3p": 52, "Cu 3d": 43, "Ga 4p": 1, "the rest": 4}, "states_at_the_fermi_level_per_eV_per_atom_of_its_element": {"Cu 3d": 0.71, "Ga 4s": 0.011, "Ga 4p": 0.047, "S 3p": 0.61}}, "structure": {"cell": {"a": 11.772, "b": 5.264, "c": 8.239, "beta": 98.29}, "sites": [["Cu", "2a", 0, 0, 0], ["Cu", "4c", 0.1451, 0.9942, 0.427], ["Cu", "4c", 0.2139, 0.4978, 0.1428], ["Ga", "4c", 0.0719, 0.5046, 0.7179], ["S", "2b", 0, 0.245, 0.5], ["S", "4c", 0.0737, 0.7501, 0.2126], ["S", "4c", 0.1436, 0.2452, 0.9304], ["S", "4c", 0.2152, 0.7493, 0.6423]], "relaxed_in": "r²SCAN", "starting_structure": "a guess, made by putting other elements into another crystal's structure, and relaxing or resizing it with learned potentials"}, "ground_state": {"method": "r²SCAN", "program": "our DFT code", "energy_above_hull_meV_per_atom": 0, "magnetic_order": "none"}, "notes_on_the_results": {"notes": ["Part of Ga 4p lies far down, among the s bands, which pull its lower mark down to −13.6 eV, and can pull its centre too, which comes out at −6.88 eV, so neither is given as a value.", "Within 1.5 eV of the Fermi level the density of states, per eV and atom and averaged over about 0.1 eV, is highest (1.17) at −1.35 eV. It stays above half of that from −2.53 to +0.03 eV, which reaches beyond those 1.5 eV. Within 1.5 eV of the Fermi level it is lowest (0.000) at the upper end of that range."]}, "run_times": {"this_property": ["Our DFT code, r²SCAN single point with density of states (14 atoms, 320 k-points, 1,568-point k-mesh for the density of states): 2.0 min on 16 vCPUs (AMD EPYC)."]}}